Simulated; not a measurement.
{"formula": "TlGdP2Se6", "space_group": "P2_1", "property": "orbital make-up of the electronic states", "method": {"name": "r²SCAN+rVV10, with Löwdin's projections of the states", "program": "our DFT code", "known_error": "In our tests on 61 crystals, our DFT code and VASP agreed within 0.05 eV on a centre and 1 point on a share nine times in ten, but another choice of orbitals often changes a share by 10 to 60% of itself, and typically moves a centre by 0.1 eV, or by 0.3 for an early metal's d and 0.7 for a metal's p."}, "notes": ["Our DFT code projects the states on free atoms' orbitals, made orthogonal by Löwdin's method, and our own script averages over energy, so counts and shares are approximate.", "A shell's centre is the mean energy of the middle 80% of its filled states, over all its element's atoms, and its marks are the means around their 10% and 90% points. Its count includes its share of the bonds, so a formally empty shell has one too.", "r²SCAN puts Gd's filled 4f states about 3 eV too high, and its empty ones too low.", "Energies are from the valence-band top, and states are counted down to −12 eV, or −17 for Tl 6s, Tl 6p, Gd 5d, P 3p and Se 4p. A shell may have gaps between its marks, so its centre is a mean and needn't be a level. Weight in a distant band can pull a mark far out, and the centre too.", "The shares of the highest filled and the lowest empty state are means over any states that are degenerate with them. Those within 0.3 eV can differ, since a flatter band nearby can outweigh that state.", "The rest of the states lies in shells that aren't named, such as most elements' outer s, or in no orbital, as between the atoms. Most metals' empty p shells aren't projected on, so their neighbours' counts and shares take in part of that weight.", "The d shell of Gd is wide enough to take in part of the neighbours' states, so its weight in the filled states can be too high.", "These states are calculated without spin–orbit coupling, which would split Gd 4f, Se 4p and Tl 6p.", "The remaining notes are on the crystal's structure and ground state.", "The gap in r²SCAN+rVV10 is typically 20 to 30% too narrow, by our tests.", "r²SCAN+rVV10 can choose the wrong magnetic order, or give one to a crystal that really has none."], "caution": "The crystal's structure or ground state is in some doubt; see the notes after the results.", "values": {"filled_shells": {"Tl 6s": {"electrons_per_atom": 2.0, "centre_eV": -4.04, "lower_mark_eV": -5.8, "upper_mark_eV": -0.5}, "Tl 6p": {"electrons_per_atom": 1.0, "centre_eV": null, "lower_mark_eV": null, "upper_mark_eV": -1.1}, "Gd 5d": {"electrons_per_atom": 1.8, "centre_eV": null, "lower_mark_eV": null, "upper_mark_eV": -1.0}, "Gd 4f": {"electrons_per_atom": 7.1, "centre_eV": -5.28, "lower_mark_eV": -5.4, "upper_mark_eV": -5.2}, "P 3p": {"electrons_per_atom": 3.0, "centre_eV": null, "lower_mark_eV": null, "upper_mark_eV": -2.8}, "Se 4p": {"electrons_per_atom": 4.4, "centre_eV": -2.54, "lower_mark_eV": -5.9, "upper_mark_eV": -0.8}}, "shares_within_0.3_eV_of_the_valence_band_top_percent": {"Se 4p": 75, "Tl 6s": 15, "Gd 5d": 2, "P 3p": 2, "Tl 6p": 1, "the rest": 4}, "shares_within_0.3_eV_of_the_conduction_band_bottom_percent": {"Gd 4f": 87, "Se 4p": 4, "Gd 5d": 3, "P 3p": 2, "the rest": 4}, "shares_of_the_highest_filled_state_percent": {"Se 4p": 68, "Tl 6s": 23, "P 3p": 2, "Gd 5d": 2, "Tl 6p": 1, "the rest": 4}, "shares_of_the_lowest_empty_state_percent": {"Gd 5d": 41, "Se 4p": 25, "P 3p": 10, "Tl 6p": 3, "the rest": 19}, "other_spins_edge_below_the_valence_band_top_eV": 0.01, "other_spins_edge_above_the_conduction_band_bottom_eV": 0.07, "top_and_bottom_have_opposite_spins": false}, "structure": {"cell": {"a": 6.781, "b": 7.578, "c": 10.146, "beta": 90.79}, "sites": [["Tl", "2a", 0.1849, 0, 0.492], ["Gd", "2a", 0.2867, 0.7791, 0.9979], ["P", "2a", 0.187, 0.2869, 0.8218], ["P", "2a", 0.3113, 0.5064, 0.7], ["Se", "2a", 0.0901, 0.692, 0.261], ["Se", "2a", 0.098, 0.7161, 0.7286], ["Se", "2a", 0.132, 0.41, 0.0167], ["Se", "2a", 0.3499, 0.411, 0.5042], ["Se", "2a", 0.4246, 0.0873, 0.8253], ["Se", "2a", 0.4272, 0.0878, 0.1782]], "relaxed_in": "r²SCAN+rVV10", "starting_structure": "a guess, made by putting other elements into another crystal's structure, and relaxing or resizing it with learned potentials"}, "ground_state": {"method": "r²SCAN+rVV10", "program": "our DFT code", "energy_above_hull_meV_per_atom": 0, "magnetic_order": "ferromagnetic", "kind_of_order_is_decided_in_this_method": false}, "notes_on_the_results": {"notes": ["Part of Tl 6p lies far down, among the s bands, which pull its lower mark down to −13.8 eV, and can pull its centre too, which comes out at −4.06 eV, so neither is given as a value.", "Part of Gd 5d lies far down, among the s bands, which pull its lower mark down to −11.8 eV, and can pull its centre too, which comes out at −3.36 eV, so neither is given as a value.", "Part of P 3p lies far down, among the s bands, which pull its lower mark down to −13.2 eV, and can pull its centre too, which comes out at −6.62 eV, so neither is given as a value.", "The remaining notes are on the crystal's structure and ground state.", "The magnetic order is undecided, since the lowest states are too close to rank with confidence."]}, "run_times": {"this_property": ["Our DFT code, r²SCAN+rVV10 single point with density of states (20 atoms, 48 k-points, 384-point k-mesh for the density of states, spin-polarised): 3.8 min on 16 vCPUs (AMD EPYC)."]}}